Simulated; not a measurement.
{"title": "Diffusion of Ge through V₂AlC, as an interstitial", "series": ["Ge in conducting carbides, between the sites", "Guests in V₂AlC, between the sites"], "method": "Plane-wave PAW DFT in our DFT code, in a neutral periodic cell of the ideal crystal, of fixed size, at 0 K, with no zero-point energy or spin–orbit coupling. The learned potential PET-OMat-S 1.0 proposed starting structures, and gives none of the values. r²SCAN relaxed them with quicker settings: a 2×2×2 k-mesh, a smearing of 0.2 eV, coarser grids, larger cores for a host's late metals, and plane waves that fade out around 390 eV. r²SCAN's energies are single points at those structures, on a 6×6×5 mesh (interpolated from a coarser one) with that cutoff at 390 eV and a search for lower electronic and magnetic states, and are extrapolated from a smearing of 0.1 eV to none. PBEsol, RPBE and optB86b-vdW gave single points on the coarse mesh, with spin only where r²SCAN has moments and with those structures stretched to each one's own lattice, and take r²SCAN's correction for the mesh.", "search": "The potential found 17 forms and tried 67 paths between them. r²SCAN then made 17 relaxations, screened the saddles that could matter by single points, and made 5 climbing-image elastic bands, from bent starts. No saddle's vibrations were calculated. The search lets the guest push out a host atom that stays near, but adds no other defect to the ideal crystal. This is diffusion through the perfect lattice, while in a real film grain boundaries are often much faster.", "definitions": "The migration barrier is the highest saddle of the lowest path found on which the guest can travel without end, over the defect's lowest form. The highest saddle over the guest's own element is the solution energy plus the barrier. The guest comes from diamond-cubic Ge. The host's formation energy takes its carbon from diamond. A relaxation volume is by how much the defect would swell the crystal at a fixed shape (which the bulk modulus also assumes), and directions are on the conventional cell's three axes.", "known_errors": "Interstitials' barriers in compounds haven't been checked against measurements. In tests, a final mesh 1.6 times as dense moved 9 barriers by 0.01 eV on average (0.4% of their size, and 0.03 eV at most), and 21 vacancies' formation energies by 0.03 eV on average (1.4% of their size, and 0.13 eV at most). Cells of twice the size moved 14 barriers by 0.09 eV on average (3.0% of their size, and 0.39 eV at most), and 12 vacancies' formation energies by 0.07 eV on average (2.3% of their size, and 0.29 eV at most). VASP in our DFT code's place moved 7 barriers by 0.01 eV on average (0.3% of their size, and 0.02 eV at most), and 4 vacancies' formation energies by 0.01 eV on average (0.3% of their size, and 0.02 eV at most). The search can miss a lower path or form. Of 53 routes that a test searched again, twice as hard and with other potentials, 4 ended with a saddle or a resting form over 0.1 eV lower, and 2 with one that much higher, by up to 23% of the barrier. ", "host": {"name": "V₂AlC", "structure": "layered MAX phase", "space_group": "P6_3/mmc (194)", "r²SCAN lattice constants, Å": [2.886, 2.886, 13.119], "r²SCAN bulk modulus, GPa": 185, "supercell": "128 sites, at least 11.54 Å from their images", "formation energy, eV per atom": {"r²SCAN": -0.62, "PBEsol": -0.58, "RPBE": -0.56, "optB86b-vdW": -0.57}}, "values": {"migration barrier, eV": {"r²SCAN": 0.23, "PBEsol": 0.2, "RPBE": 0.16, "optB86b-vdW": 0.17}, "solution energy, eV": {"r²SCAN": 3.63, "PBEsol": 3.37, "RPBE": 3.45, "optB86b-vdW": 3.32}, "highest saddle over the guest's own element, eV": {"r²SCAN": 3.86, "PBEsol": 3.56, "RPBE": 3.61, "optB86b-vdW": 3.49}, "directions": "That barrier is for travel within the (0 0 1) plane or any equivalent.", "migration barrier in all three dimensions (an upper bound), eV": {"r²SCAN": 5.58, "PBEsol": 5.66, "RPBE": 5.21, "optB86b-vdW": 5.47}, "agreement": "r²SCAN, PBEsol, RPBE and optB86b-vdW put the migration barrier from 0.16 to 0.23 eV, a spread of 30% of r²SCAN's value."}, "rates": {"about": "Each is log₁₀ of a rate in s⁻¹, as ν exp(−E/kT) with that functional's energy. ν is 2.2 THz, the frequency in a sine-shaped well of the limiting hop's r²SCAN height, length and mass. That leaves out the entropy and the number of equivalent hops, which can add two or more decades, and an error of 0.1 eV is 0.75 decades at 400 °C. Where the barrier is under a few kT, this law doesn't hold.", "one interstitial's passages over the highest saddle": {"100 °C": {"r²SCAN": 9.3, "PBEsol": 9.7, "RPBE": 10.2, "optB86b-vdW": 10.0}, "400 °C": {"r²SCAN": 10.6, "PBEsol": 10.9, "RPBE": 11.2, "optB86b-vdW": 11.1}, "800 °C": {"r²SCAN": 11.3, "PBEsol": 11.4, "RPBE": 11.6, "optB86b-vdW": 11.5}}}, "the lowest form, in r²SCAN": {"form": "The guest lies off the sites, 1.66 Å from the nearest.", "guest's nearest atoms' distances, Å": {"Al": [2.25, 2.25, 2.25], "V": [2.67, 2.67, 2.67, 2.67, 2.67, 2.67]}, "guest's moment, μB": 0.0, "relaxation volume, Å³": 15.5, "atoms around the guest (x y z from it, Å)": "Al -1.95 1.14 0.00; Al 1.96 1.12 0.00; Al -0.01 -2.25 0.00; V -1.43 -0.83 -2.09; V 0.00 1.65 -2.09; V 1.43 -0.83 -2.09; V -1.43 -0.83 2.09; V 1.43 -0.83 2.10; V 0.00 1.65 2.10; C 0.00 0.00 -3.26; C 0.00 0.00 3.26; Al 2.96 -1.71 0.00; Al 0.00 3.42 0.00; Al -2.97 -1.71 0.00"}, "the highest saddle, in r²SCAN": {"on a hop in which": "the guest moves 1.56 Å and an atom of Al moves 1.45 Å", "guest's nearest atoms' distances, Å": {"Al": [2.28, 2.33, 2.56, 2.8], "V": [2.49, 2.5, 2.71, 2.71]}, "guest's moment, μB": 0.0, "relaxation volume, Å³": 15.9, "atoms around the guest (x y z from it, Å)": "Al 0.82 -2.13 0.00; Al -0.89 2.16 0.00; V 0.73 0.97 2.18; V 0.73 0.97 -2.18; Al -2.43 -0.81 0.00; V -0.72 -1.57 2.09; V -0.72 -1.57 -2.09; Al 2.19 1.74 0.00; V -2.14 0.93 2.12; V -2.14 0.93 -2.12; C -0.71 0.09 3.27; C -0.71 0.09 -3.27; V 2.20 -1.59 2.16; V 2.20 -1.59 -2.16"}, "path": {"about": "Energies here are r²SCAN's with the quicker settings, over form A, which is the lowest with the final ones. These hops can be repeated without end, and each round advances the guest by 2.5 Å along [1 2 0] on average.", "forms": {"A": {"energy, eV": 0.0, "form": "The guest lies off the sites, 1.66 Å from the nearest."}, "B": {"energy, eV": 0.19, "form": "The guest is on a site of Al, 0.64 Å from its centre. An atom of Al (2.3 Å from the guest) lies off the sites, 2.26 Å from an atom of Al."}}, "hops": [{"from": "A", "to": "B", "in which": "the guest moves 1.56 Å and an atom of Al moves 1.45 Å", "top, eV": 0.23}, {"from": "B", "to": "A", "in which": "the guest moves 1.56 Å and an atom of Al moves 1.45 Å", "top, eV": 0.23}]}, "run_times": ["r²SCAN relaxation of the perfect supercell, in our DFT code (128 atoms): 65 s on 16 vCPUs (AMD EPYC).", "r²SCAN single points at the full cutoff, on the fine mesh with a search for lower electronic states, and on the coarse mesh, in our DFT code (128 atoms): 1,558 s on 16 vCPUs (AMD EPYC).", "single points in PBEsol, RPBE, optB86b-vdW, in our DFT code (128 atoms): 207 s on 8 vCPUs (AMD EPYC).", "relaxations of a reference crystal or molecule in each functional, in our DFT code, 10 runs (1 to 8 atoms): 4 to 51 s each on 8 vCPUs (AMD EPYC, Intel Xeon).", "a search for forms and paths with the learned potential PET-OMat-S 1.0, which only proposes structures (129 atoms): 1,078 s on 8 vCPUs (Intel Xeon).", "a stretch of the search for the lowest path, which is many r²SCAN relaxations and elastic bands, in our DFT code (129 atoms): 182 s on one H100.", "r²SCAN single points at the full cutoff, on the fine mesh with a search for lower electronic states, and on the coarse mesh, in our DFT code, 3 runs (129 atoms): 42 to 50 s each on one H100.", "single points in PBEsol, RPBE, optB86b-vdW, in our DFT code (129 atoms): 19 s on one H100."]}